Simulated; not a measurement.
{"material": "Fm-3m Ir₂P(110) on F-43m BN(110)", "family": "metals on semiconductors and insulators", "design": {"substrate": "BN F-43m", "film": "Ir2P", "fit": 1}, "method": "One abrupt interface between two stoichiometric slabs in vacuum, at 0 K, with the film strained to the substrate. Indices are on the axes of each space group's standard setting. Each crystal was relaxed beforehand in r²SCAN+rVV10 in VASP. The learned potential PET-MAD ranked its faces and endings, and with D3 chose the arrangement, and but for magnetic metals and some other magnets set the film's thinning and inner displacements and each slab's far face, which DFT holds as they are. r²SCAN+rVV10 in our DFT code (PAW, 480 eV, dipole correction) relaxed up to 6 Å on each side of the interface, and the same atoms of each slab alone, for up to three pairs of endings. The values are those of the pair with the highest work of separation less the cost of its two cuts, which is the potential's less what the bare slabs gain in DFT. Band edges are those of the unstrained bulk crystals in HSE06, plus any spin–orbit shift from r²SCAN in VASP, lined up by the atoms' potentials in each slab's middle, and followed to the interface along any field there.", "check_against_measurements": {"summary": "The barriers were compared with published measurements on 249 pairs, whatever face was measured and with a pair's two barriers related by its measured gap, and were 0.45 eV off for electrons and 0.53 for holes (root mean square), with the largest misses on wide gaps. Their differences between two substrates under one metal beat predicting none, though for electrons only narrowly without the gaps of over 5 eV, but those between two metals on one substrate didn't: they were 0.44 eV off against 0.38, though 70% of those measured at 0.2 eV or more had the right sign. The works were compared with those of 62 pairs, mostly from liquid drops on ceramics or glass and then raised by 28% (the median by which the solid metals' calculated surface energies exceed their liquids' measured surface tensions), and were 0.76 J/m² too high on average, most of all on nitrides, SiC and diamond, and their differences were worse than predicting none (1.04 against 0.54 J/m²). The dipole is unchecked. Where two metals' barriers were calculated to differ by 0.65 eV or more, the measured difference was typically a third of that, so a ranking of metals is the calculation's, and may not hold in real contacts. The 25 electron barriers that were calculated at 0.6 eV or less, with 1.5 eV or more for holes, were 0.5 eV too low on average. About a fifth of the library was added after this comparison: most of its magnets, ordered alloys and semimetals, every crystal of over 24 atoms, and those with Pr, Nd or a noble gas. Eleven electron barriers with those metals, seven of them Cr's, were then 0.77 eV off, or 0.43 without Cr on BN, which was 2.2 eV too low. Three more were stopped unfinished.", "properties": {"electron barrier": {"bar": "missed, with an error in a change of substrate of 0.63 eV, against a bar of 0.40 and 1.31 for predicting no change", "least_change_taken_as_resolved": "0.65 eV"}, "hole barrier": {"bar": "missed, with an error in a change of substrate of 0.80 eV, against a bar of 0.40 and 1.71 for predicting no change", "least_change_taken_as_resolved": "0.8 eV"}}, "failed": {"a barrier's change between two metals on one substrate": "an error of 0.44 eV, against a bar of 0.40 and 0.38 for predicting no change", "work of separation": "an error in a change of 1.04 J/m², against a bar of 0.45 and 0.54 for predicting no change"}}, "known_limit": "Against measurements of liquid metals on crystals with a gap, this method's works of separation did worse than predicting no change. They are those of ideal, clean faces, and can be many times the measured ones, above all on diamond, SiC and nitrides. Our DFT code often warns that a k-mesh, which is shifted off Γ, lacks the crystal's symmetry. For 107 bulk crystals with that warning, the HSE06 gaps were within 0.1 eV of VASP's. Its effect on the slabs is untested.", "warnings": ["Nothing tests how far the two crystals would react in time, or whether this interface could be grown. Other faces, endings or oxygen contents can give very different values."], "substrate": {"formula": "BN", "space_group": "F-43m", "lattice_lengths_A": [3.611, 3.611, 3.611], "face": "(110)", "cells_in_the_ending": 1, "outer_planes_before_relaxing": "BN, BN at 1.3 Å, BN at 2.6 Å", "on_the_relaxed_bare_face": "each element's outermost atom lies at a depth of 0.0 Å for N and 0.2 Å for B", "hse06_gap_eV": 5.79, "r2scan_rvv10_gap_without_spin_orbit_coupling_eV": 4.96, "spin_orbit_coupling_included": false, "bare_ionisation_energy_eV": 7.94, "bare_electron_affinity_eV": 2.15}, "film": {"formula": "Ir2P", "space_group": "Fm-3m", "lattice_lengths_A": [5.531, 5.531, 5.531], "face": "(110)", "cells_in_the_ending": 1, "outer_planes_before_relaxing": "Ir₂P, Ir₂P at 2.0 Å", "on_the_relaxed_bare_face": "each element's outermost atom lies at a depth of 0.0 Å for P and 0.0 Å for Ir", "note": "The lattice lengths are the unstrained crystal's, and the bare levels the strained film's.", "bare_work_function_eV": 5.14}, "fit": "4 cells of Ir₂P(110) on 9 of BN(110), with [1-10] along [1-1-4], in 83.0 Å² and 270 atoms; the film is strained by −2.1% and −2.1% in the plane and +2.2% along its normal", "values": {"electron_barrier_eV": 3.25, "hole_barrier_eV": 2.54, "work_of_separation_J_per_m2": 1.34, "shortest_distance_across_A": 1.89, "interface_dipole_eV": -0.26}, "standard_errors": {}, "definitions": {"electron_barrier_eV": "The substrate's conduction edge less the Fermi level.", "hole_barrier_eV": "The Fermi level less the substrate's valence edge.", "work_of_separation_J_per_m2": "The energy to part the interface into two relaxed slabs, with the film still strained.", "shortest_distance_across_A": "The shortest distance between an atom of the substrate and one of the film.", "interface_dipole_eV": "How far joining raises the film's levels against the substrate's, from where a common vacuum level puts them."}, "search": ["the learned potential PET-MAD, with D3's dispersion, relaxed 32 placings, and has a work of separation of 1.31 J/m² for this one", "BN ends, before relaxing and in one cell of its face, in BN, BN at 1.3 Å, BN at 2.6 Å", "Ir₂P ends, before relaxing and in one cell of its face, in Ir₂P, Ir₂P at 2.0 Å"], "other_endings": [], "bonding": "shortest distance across 1.89 Å (P–N, the film's atom first); contacts within 1.17 times their covalent radii and 0.7 Å of both atoms' shortest: P–N 1.2 per nm² at 1.89 Å, P–B 1.2 per nm² at 2.08 Å, Ir–N 9.6 per nm² at 2.13–2.48 Å, Ir–B 8.4 per nm² at 2.16–2.49 Å", "structure": {"cell_A": [[2.553, 7.221, 0.0], [-10.212, 3.611, 0.0], [0.0, 0.0, 38.4]], "symbols": "B N B N B N B N B N B N B N B N B N B N B N B N B N B N B N B N B N B N B N B N B N B N B N B N B N B N B N B N B N B N B N B N B N B N B N B N B N B N B N B N B N B N B N B N B N B N B N B N B N B N B N B N B N B N B N B N B N B N B N B N B N B N B N B N B N B N B N B N B N B N B N B N B N B N B N B N B N B N B N B N B N B N B N B N B N B N B N B N B N B N B N B N B N B N B N B N B N B N B N Ir Ir P Ir Ir P Ir Ir P Ir Ir P Ir Ir P Ir Ir P Ir Ir P Ir Ir P Ir Ir P Ir Ir P Ir Ir P Ir Ir P Ir Ir P Ir Ir P Ir Ir P Ir Ir P Ir Ir P Ir Ir P Ir Ir P Ir Ir P Ir Ir P Ir Ir P Ir Ir P Ir Ir P", "substrate_atoms": 198, "positions_from_the_learned_potential_A": [[-7.66, 7.03, 7.09], [-6.38, 6.38, 6.87], [-6.38, 5.41, 8.09], [-7.66, 4.53, 8.11], [-7.66, 3.61, 9.44], [-6.38, 6.32, 9.42], [-6.38, 5.42, 10.69], [-7.66, 4.51, 10.69], [-7.66, 7.22, 11.96], [-6.38, 6.32, 11.96], [-6.38, 5.42, 13.24], [-7.66, 4.51, 13.24], [-7.66, 3.61, 14.52], [-6.38, 6.32, 14.52], [-6.38, 5.42, 15.79], [-7.66, 4.51, 15.79], [-7.66, 3.61, 17.06], [-6.38, 6.32, 17.07], [-6.38, 5.42, 18.35], [-7.64, 4.53, 18.36], [-7.56, 3.56, 19.6], [-6.43, 6.33, 19.62], [-7.66, 10.64, 7.09], [-6.38, 9.99, 6.87], [-6.38, 9.02, 8.09], [-7.66, 8.14, 8.11], [-7.66, 7.22, 9.44], [-6.38, 9.93, 9.42], [-6.38, 9.03, 10.69], [-7.66, 8.12, 10.69], [-10.21, 3.61, 11.96], [-6.38, 9.93, 11.96], [-6.38, 9.03, 13.24], [-7.66, 8.12, 13.24], [-7.66, 7.22, 14.52], [-6.38, 9.93, 14.52], [-6.38, 9.03, 15.79], [-7.66, 8.12, 15.79], [-7.65, 7.23, 17.07], [-6.38, 9.93, 17.06], [-6.35, 9.01, 18.35], [-7.65, 8.15, 18.36], [-7.68, 7.19, 19.57], [-6.3, 9.96, 19.56], [-5.11, 7.03, 7.09], [-3.83, 6.38, 6.87], [-3.83, 5.41, 8.09], [-5.11, 4.53, 8.11], [-5.11, 3.61, 9.44], [-3.83, 6.32, 9.42], [-3.83, 5.42, 10.69], [-5.11, 4.51, 10.69], [-5.11, 7.22, 11.96], [-3.83, 6.32, 11.96], [-3.83, 5.42, 13.24], [-5.11, 4.51, 13.24], [-5.11, 3.61, 14.52], [-3.83, 6.32, 14.52], [-3.83, 5.42, 15.79], [-5.11, 4.51, 15.79], [-5.11, 3.61, 17.05], [-3.84, 6.32, 17.05], [-3.86, 5.4, 18.31], [-5.12, 4.52, 18.33], [-5.07, 3.58, 19.58], [-3.87, 6.29, 19.55], [-7.66, 3.42, 7.09], [-6.38, 2.76, 6.87], [-3.83, 9.02, 8.09], [-5.11, 8.14, 8.11], [-5.11, 7.22, 9.44], [-6.38, 2.71, 9.42], [-3.83, 9.03, 10.69], [-5.11, 8.12, 10.69], [-7.66, 3.61, 11.96], [-6.38, 2.71, 11.96], [-3.83, 9.03, 13.24], [-5.11, 8.12, 13.24], [-5.11, 7.22, 14.52], [-6.38, 2.71, 14.52], [-3.83, 9.03, 15.79], [-5.11, 8.12, 15.79], [-5.11, 7.22, 17.05], [-6.39, 2.71, 17.07], [-3.82, 9.02, 18.35], [-5.1, 8.12, 18.36], [-5.11, 7.11, 19.54], [-6.3, 2.68, 19.62], [-2.55, 7.03, 7.09], [-1.28, 6.38, 6.87], [-1.28, 5.41, 8.09], [-2.55, 4.53, 8.11], [-2.55, 3.61, 9.44], [-1.28, 6.32, 9.42], [-1.28, 5.42, 10.69], [-2.55, 4.51, 10.69], [-2.55, 7.22, 11.96], [-1.28, 6.32, 11.96], [-1.28, 5.42, 13.24], [-2.55, 4.51, 13.24], [-2.55, 3.61, 14.52], [-1.28, 6.32, 14.52], [-1.28, 5.42, 15.79], [-2.55, 4.51, 15.79], [-2.56, 3.61, 17.04], [-1.28, 6.33, 17.06], [-1.29, 5.43, 18.36], [-2.57, 4.55, 18.32], [-2.56, 3.55, 19.43], [-1.3, 6.42, 19.54], [-5.11, 3.42, 7.09], [-3.83, 2.76, 6.87], [-3.83, 1.8, 8.09], [-2.55, 8.14, 8.11], [-2.55, 7.22, 9.44], [-3.83, 2.71, 9.42], [-3.83, 1.81, 10.69], [-2.55, 8.12, 10.69], [-5.11, 3.61, 11.96], [-3.83, 2.71, 11.96], [-3.83, 1.81, 13.24], [-2.55, 8.12, 13.24], [-2.55, 7.22, 14.52], [-3.83, 2.71, 14.52], [-3.83, 1.81, 15.79], [-2.55, 8.12, 15.79], [-2.56, 7.22, 17.04], [-3.83, 2.71, 17.06], [-3.84, 1.77, 18.32], [-2.57, 8.13, 18.3], [-2.62, 7.18, 19.53], [-3.81, 2.72, 19.52], [-0.0, 3.42, 7.09], [-8.94, 6.38, 6.87], [-8.94, 5.41, 8.09], [-0.0, 0.92, 8.11], [-7.66, 10.83, 9.44], [-8.94, 6.32, 9.42], [-8.94, 5.42, 10.69], [0.0, 0.9, 10.69], [0.0, 3.61, 11.96], [-8.94, 6.32, 11.96], [-8.94, 5.42, 13.24], [0.0, 0.9, 13.24], [-7.66, 10.83, 14.52], [-8.94, 6.32, 14.52], [-8.94, 5.42, 15.79], [0.0, 0.9, 15.79], [-7.65, 10.83, 17.06], [-8.93, 6.32, 17.08], [-8.93, 5.4, 18.37], [0.01, 0.91, 18.38], [-7.63, 10.69, 19.49], [-8.99, 6.39, 19.55], [-0.0, 7.03, 7.09], [1.28, 6.38, 6.87], [1.28, 5.41, 8.09], [-0.0, 4.53, 8.11], [0.0, 3.61, 9.44], [1.28, 6.32, 9.42], [1.28, 5.42, 10.69], [0.0, 4.51, 10.69], [0.0, 7.22, 11.96], [1.28, 6.32, 11.96], [1.28, 5.42, 13.24], [0.0, 4.51, 13.24], [0.0, 3.61, 14.52], [1.28, 6.32, 14.52], [1.28, 5.42, 15.79], [0.0, 4.51, 15.79], [-0.0, 3.61, 17.05], [1.28, 6.32, 17.07], [1.29, 5.4, 18.35], [-0.01, 4.56, 18.36], [-0.03, 3.51, 19.45], [1.29, 6.36, 19.54], [-2.55, 3.42, 7.09], [-1.28, 2.76, 6.87], [-1.28, 1.8, 8.09], [-2.55, 0.92, 8.11], [0.0, 7.22, 9.44], [-1.28, 2.71, 9.42], [-1.28, 1.81, 10.69], [0.0, 8.12, 10.69], [-2.55, 3.61, 11.96], [-1.28, 2.71, 11.96], [-1.28, 1.81, 13.24], [-2.55, 0.9, 13.24], [0.0, 7.22, 14.52], [-1.28, 2.71, 14.52], [-1.28, 1.81, 15.79], [-2.55, 0.9, 15.79], [0.0, 7.22, 17.05], [-1.27, 2.7, 17.07], [-1.28, 1.77, 18.36], [-2.55, 0.92, 18.33], [-0.01, 7.15, 19.49], [-1.31, 2.78, 19.53], [-0.02, 0.99, 31.5], [-1.36, 5.53, 31.5], [0.58, 6.87, 31.53], [-0.68, 7.32, 29.53], [1.85, 6.42, 29.53], [-2.61, 5.97, 29.56], [1.23, 4.61, 27.55], [-2.62, 1.91, 27.55], [0.58, 6.87, 27.54], [-0.7, 7.33, 25.56], [1.85, 6.41, 25.58], [-2.62, 5.98, 25.6], [1.23, 4.63, 23.58], [-1.33, 5.46, 23.64], [0.56, 6.87, 23.59], [-0.76, 7.33, 21.55], [1.79, 6.58, 21.57], [-2.59, 5.9, 21.85], [-5.13, 2.8, 31.5], [-6.47, 7.34, 31.5], [-4.52, 8.68, 31.53], [-5.79, 9.12, 29.53], [-3.26, 8.23, 29.53], [-7.71, 7.78, 29.56], [-3.88, 6.42, 27.55], [-7.72, 3.72, 27.55], [-4.52, 8.68, 27.54], [-5.79, 9.11, 25.55], [-3.25, 8.26, 25.53], [-7.7, 7.77, 25.55], [-3.89, 6.47, 23.57], [-6.46, 7.3, 23.47], [-4.53, 8.7, 23.52], [-5.87, 9.15, 21.54], [-3.35, 8.37, 21.25], [-7.74, 7.89, 21.57], [1.26, 4.6, 31.5], [-2.64, 1.92, 31.5], [-0.69, 3.26, 31.53], [-1.96, 3.71, 29.53], [0.57, 2.81, 29.53], [-3.88, 2.36, 29.56], [-0.05, 1.0, 27.55], [-1.34, 5.52, 27.55], [-0.69, 3.26, 27.54], [-1.98, 3.68, 25.57], [0.59, 2.82, 25.59], [-3.9, 2.37, 25.53], [-0.06, 1.0, 23.67], [-2.63, 1.89, 23.51], [-0.67, 3.23, 23.63], [-1.83, 3.7, 21.46], [0.68, 2.76, 21.62], [-3.85, 2.35, 21.41], [-3.85, 6.41, 31.5], [-7.75, 3.73, 31.5], [-5.8, 5.07, 31.53], [-7.07, 5.51, 29.53], [-4.53, 4.62, 29.53], [-8.99, 4.16, 29.56], [-5.15, 2.81, 27.55], [-6.44, 7.33, 27.55], [-5.8, 5.07, 27.54], [-7.05, 5.53, 25.54], [-4.54, 4.63, 25.52], [-8.98, 4.16, 25.62], [-5.14, 2.83, 23.46], [-7.69, 3.71, 23.63], [-5.81, 5.08, 23.44], [-7.04, 5.18, 21.37], [-4.47, 4.62, 21.45], [-9.01, 4.16, 21.83]], "relaxed_positions_A": [[-7.66, 7.03, 7.09], [-6.38, 6.38, 6.87], [-6.38, 5.41, 8.09], [-7.66, 4.53, 8.11], [-7.66, 3.61, 9.44], [-6.38, 6.32, 9.42], [-6.38, 5.42, 10.69], [-7.66, 4.51, 10.69], [-7.66, 7.22, 11.96], [-6.38, 6.32, 11.96], [-6.38, 5.42, 13.24], [-7.66, 4.51, 13.24], [-7.66, 3.61, 14.52], [-6.38, 6.32, 14.52], [-6.38, 5.42, 15.79], [-7.66, 4.51, 15.79], [-7.65, 3.61, 17.07], [-6.38, 6.32, 17.07], [-6.39, 5.41, 18.36], [-7.64, 4.52, 18.36], [-7.57, 3.56, 19.61], [-6.43, 6.33, 19.63], [-7.66, 10.64, 7.09], [-6.38, 9.99, 6.87], [-6.38, 9.02, 8.09], [-7.66, 8.14, 8.11], [-7.66, 7.22, 9.44], [-6.38, 9.93, 9.42], [-6.38, 9.03, 10.69], [-7.66, 8.12, 10.69], [-10.21, 3.61, 11.96], [-6.38, 9.93, 11.96], [-6.38, 9.03, 13.24], [-7.66, 8.12, 13.24], [-7.66, 7.22, 14.52], [-6.38, 9.93, 14.52], [-6.38, 9.03, 15.79], [-7.66, 8.12, 15.79], [-7.65, 7.22, 17.07], [-6.38, 9.93, 17.07], [-6.35, 9.01, 18.36], [-7.65, 8.14, 18.36], [-7.68, 7.19, 19.6], [-6.3, 9.96, 19.57], [-5.11, 7.03, 7.09], [-3.83, 6.38, 6.87], [-3.83, 5.41, 8.09], [-5.11, 4.53, 8.11], [-5.11, 3.61, 9.44], [-3.83, 6.32, 9.42], [-3.83, 5.42, 10.69], [-5.11, 4.51, 10.69], [-5.11, 7.22, 11.96], [-3.83, 6.32, 11.96], [-3.83, 5.42, 13.24], [-5.11, 4.51, 13.24], [-5.11, 3.61, 14.52], [-3.83, 6.32, 14.52], [-3.83, 5.42, 15.79], [-5.11, 4.51, 15.79], [-5.11, 3.6, 17.07], [-3.84, 6.31, 17.06], [-3.86, 5.4, 18.34], [-5.12, 4.51, 18.34], [-5.08, 3.58, 19.6], [-3.89, 6.27, 19.59], [-7.66, 3.42, 7.09], [-6.38, 2.76, 6.87], [-3.83, 9.02, 8.09], [-5.11, 8.14, 8.11], [-5.11, 7.22, 9.44], [-6.38, 2.71, 9.42], [-3.83, 9.03, 10.69], [-5.11, 8.12, 10.69], [-7.66, 3.61, 11.96], [-6.38, 2.71, 11.96], [-3.83, 9.03, 13.24], [-5.11, 8.12, 13.24], [-5.11, 7.22, 14.52], [-6.38, 2.71, 14.52], [-3.83, 9.03, 15.79], [-5.11, 8.12, 15.79], [-5.11, 7.21, 17.06], [-6.39, 2.7, 17.07], [-3.82, 9.01, 18.36], [-5.11, 8.11, 18.37], [-5.13, 7.11, 19.57], [-6.31, 2.67, 19.62], [-2.55, 7.03, 7.09], [-1.28, 6.38, 6.87], [-1.28, 5.41, 8.09], [-2.55, 4.53, 8.11], [-2.55, 3.61, 9.44], [-1.28, 6.32, 9.42], [-1.28, 5.42, 10.69], [-2.55, 4.51, 10.69], [-2.55, 7.22, 11.96], [-1.28, 6.32, 11.96], [-1.28, 5.42, 13.24], [-2.55, 4.51, 13.24], [-2.55, 3.61, 14.52], [-1.28, 6.32, 14.52], [-1.28, 5.42, 15.79], [-2.55, 4.51, 15.79], [-2.55, 3.61, 17.05], [-1.28, 6.32, 17.07], [-1.28, 5.42, 18.37], [-2.57, 4.55, 18.33], [-2.55, 3.55, 19.44], [-1.29, 6.41, 19.56], [-5.11, 3.42, 7.09], [-3.83, 2.76, 6.87], [-3.83, 1.8, 8.09], [-2.55, 8.14, 8.11], [-2.55, 7.22, 9.44], [-3.83, 2.71, 9.42], [-3.83, 1.81, 10.69], [-2.55, 8.12, 10.69], [-5.11, 3.61, 11.96], [-3.83, 2.71, 11.96], [-3.83, 1.81, 13.24], [-2.55, 8.12, 13.24], [-2.55, 7.22, 14.52], [-3.83, 2.71, 14.52], [-3.83, 1.81, 15.79], [-2.55, 8.12, 15.79], [-2.56, 7.21, 17.06], [-3.83, 2.7, 17.06], [-3.84, 1.77, 18.33], [-2.57, 8.11, 18.32], [-2.61, 7.17, 19.55], [-3.81, 2.72, 19.52], [-0.0, 3.42, 7.09], [-8.94, 6.38, 6.87], [-8.94, 5.41, 8.09], [-0.0, 0.92, 8.11], [-7.66, 10.83, 9.44], [-8.94, 6.32, 9.42], [-8.94, 5.42, 10.69], [0.0, 0.9, 10.69], [0.0, 3.61, 11.96], [-8.94, 6.32, 11.96], [-8.94, 5.42, 13.24], [0.0, 0.9, 13.24], [-7.66, 10.83, 14.52], [-8.94, 6.32, 14.52], [-8.94, 5.42, 15.79], [0.0, 0.9, 15.79], [-7.65, 10.82, 17.06], [-8.94, 6.32, 17.08], [-8.93, 5.4, 18.39], [0.02, 0.91, 18.38], [-7.62, 10.7, 19.49], [-8.99, 6.4, 19.57], [-0.0, 7.03, 7.09], [1.28, 6.38, 6.87], [1.28, 5.41, 8.09], [-0.0, 4.53, 8.11], [0.0, 3.61, 9.44], [1.28, 6.32, 9.42], [1.28, 5.42, 10.69], [0.0, 4.51, 10.69], [0.0, 7.22, 11.96], [1.28, 6.32, 11.96], [1.28, 5.42, 13.24], [0.0, 4.51, 13.24], [0.0, 3.61, 14.52], [1.28, 6.32, 14.52], [1.28, 5.42, 15.79], [0.0, 4.51, 15.79], [-0.0, 3.6, 17.06], [1.28, 6.32, 17.07], [1.29, 5.4, 18.37], [-0.01, 4.55, 18.36], [-0.04, 3.52, 19.45], [1.3, 6.37, 19.56], [-2.55, 3.42, 7.09], [-1.28, 2.76, 6.87], [-1.28, 1.8, 8.09], [-2.55, 0.92, 8.11], [0.0, 7.22, 9.44], [-1.28, 2.71, 9.42], [-1.28, 1.81, 10.69], [0.0, 8.12, 10.69], [-2.55, 3.61, 11.96], [-1.28, 2.71, 11.96], [-1.28, 1.81, 13.24], [-2.55, 0.9, 13.24], [0.0, 7.22, 14.52], [-1.28, 2.71, 14.52], [-1.28, 1.81, 15.79], [-2.55, 0.9, 15.79], [0.0, 7.21, 17.06], [-1.27, 2.7, 17.07], [-1.28, 1.78, 18.37], [-2.55, 0.92, 18.34], [-0.0, 7.16, 19.51], [-1.31, 2.78, 19.54], [0.01, 0.98, 31.56], [-1.33, 5.52, 31.56], [0.61, 6.86, 31.59], [-0.65, 7.31, 29.59], [1.88, 6.41, 29.59], [-2.58, 5.96, 29.62], [1.26, 4.6, 27.61], [-2.58, 1.9, 27.61], [0.62, 6.86, 27.6], [-0.66, 7.32, 25.6], [1.89, 6.39, 25.64], [-2.59, 5.97, 25.64], [1.28, 4.62, 23.61], [-1.28, 5.44, 23.69], [0.59, 6.87, 23.64], [-0.74, 7.33, 21.57], [1.8, 6.57, 21.61], [-2.54, 5.9, 21.91], [-5.1, 2.79, 31.56], [-6.44, 7.33, 31.56], [-4.49, 8.67, 31.59], [-5.76, 9.11, 29.59], [-3.22, 8.22, 29.59], [-7.68, 7.76, 29.62], [-3.85, 6.41, 27.61], [-7.69, 3.71, 27.61], [-4.49, 8.67, 27.6], [-5.77, 9.09, 25.58], [-3.2, 8.26, 25.58], [-7.68, 7.76, 25.59], [-3.86, 6.49, 23.6], [-6.43, 7.25, 23.45], [-4.54, 8.69, 23.58], [-5.81, 9.14, 21.56], [-3.34, 8.35, 21.27], [-7.73, 7.88, 21.57], [1.29, 4.59, 31.56], [-2.61, 1.91, 31.56], [-0.66, 3.25, 31.59], [-1.93, 3.7, 29.59], [0.61, 2.8, 29.59], [-3.85, 2.35, 29.62], [-0.02, 0.99, 27.61], [-1.31, 5.51, 27.61], [-0.66, 3.25, 27.6], [-1.96, 3.67, 25.62], [0.61, 2.81, 25.63], [-3.86, 2.36, 25.53], [-0.02, 0.96, 23.73], [-2.57, 1.89, 23.54], [-0.62, 3.2, 23.67], [-1.78, 3.72, 21.45], [0.67, 2.72, 21.7], [-3.81, 2.36, 21.38], [-3.82, 6.4, 31.56], [-7.72, 3.72, 31.56], [-5.77, 5.06, 31.59], [-7.03, 5.5, 29.59], [-4.5, 4.61, 29.59], [-8.96, 4.15, 29.62], [-5.12, 2.8, 27.61], [-6.41, 7.32, 27.61], [-5.77, 5.06, 27.6], [-7.03, 5.54, 25.6], [-4.51, 4.6, 25.54], [-8.94, 4.15, 25.66], [-5.1, 2.8, 23.43], [-7.63, 3.71, 23.66], [-5.73, 5.04, 23.47], [-7.02, 5.16, 21.37], [-4.44, 4.69, 21.42], [-8.99, 4.13, 21.89]], "largest_force_eV_per_A": 0.159}, "run_times": ["structure search with the learned potential PET-MAD and D3 (270 atoms): 1,424 s on 16 vCPUs (AMD EPYC).", "r²SCAN+rVV10 potentials and edges of a bulk crystal in our DFT code (2 atoms): 5 s on 16 vCPUs (AMD EPYC).", "HSE06 band edges of a bulk crystal in our DFT code (2 atoms): 6 s on 16 vCPUs (AMD EPYC).", "r²SCAN+rVV10 relaxation of a slab in our DFT code, 3 runs (72 to 270 atoms): 89 to 2,408 s each on 16 vCPUs (AMD EPYC, Intel Xeon).", "r²SCAN+rVV10 single point of a slab in our DFT code (270 atoms): 251 s on 60 vCPUs (Intel Xeon).", "r²SCAN+rVV10 single point of a slab in our DFT code, 2 runs (72 to 198 atoms): 71 to 338 s each on 16 vCPUs (AMD EPYC, Intel Xeon)."]}